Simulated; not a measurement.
{"material": "I4/m Zr₅Te₄(110) on F-43m AlAs(110)", "family": "metals on semiconductors and insulators", "design": {"substrate": "AlAs", "film": "Zr5Te4", "fit": 1}, "method": "One abrupt interface between two stoichiometric slabs in vacuum, at 0 K, with the film strained to the substrate. Indices are on the axes of each space group's standard setting. Each crystal was relaxed beforehand in r²SCAN+rVV10 in VASP. The learned potential PET-MAD ranked its faces and endings, and with D3 chose the arrangement, and but for magnetic metals and some other magnets set the film's thinning and inner displacements and each slab's far face, which DFT holds as they are. r²SCAN+rVV10 in our DFT code (PAW, 480 eV, dipole correction) relaxed up to 6 Å on each side of the interface, and the same atoms of each slab alone, for up to three pairs of endings. The values are those of the pair with the highest work of separation less the cost of its two cuts, which is the potential's less what the bare slabs gain in DFT. Band edges are those of the unstrained bulk crystals in HSE06, plus any spin–orbit shift from r²SCAN in VASP, lined up by the atoms' potentials in each slab's middle, and followed to the interface along any field there.", "check_against_measurements": {"summary": "The barriers were compared with published measurements on 249 pairs, whatever face was measured and with a pair's two barriers related by its measured gap, and were 0.45 eV off for electrons and 0.53 for holes (root mean square), with the largest misses on wide gaps. Their differences between two substrates under one metal beat predicting none, though for electrons only narrowly without the gaps of over 5 eV, but those between two metals on one substrate didn't: they were 0.44 eV off against 0.38, though 70% of those measured at 0.2 eV or more had the right sign. The works were compared with those of 62 pairs, mostly from liquid drops on ceramics or glass and then raised by 28% (the median by which the solid metals' calculated surface energies exceed their liquids' measured surface tensions), and were 0.76 J/m² too high on average, most of all on nitrides, SiC and diamond, and their differences were worse than predicting none (1.04 against 0.54 J/m²). The dipole is unchecked. Where two metals' barriers were calculated to differ by 0.65 eV or more, the measured difference was typically a third of that, so a ranking of metals is the calculation's, and may not hold in real contacts. The 25 electron barriers that were calculated at 0.6 eV or less, with 1.5 eV or more for holes, were 0.5 eV too low on average. About a fifth of the library was added after this comparison: most of its magnets, ordered alloys and semimetals, every crystal of over 24 atoms, and those with Pr, Nd or a noble gas. Eleven electron barriers with those metals, seven of them Cr's, were then 0.77 eV off, or 0.43 without Cr on BN, which was 2.2 eV too low. Three more were stopped unfinished.", "properties": {"electron barrier": {"bar": "missed, with an error in a change of substrate of 0.63 eV, against a bar of 0.40 and 1.31 for predicting no change", "least_change_taken_as_resolved": "0.65 eV"}, "hole barrier": {"bar": "missed, with an error in a change of substrate of 0.80 eV, against a bar of 0.40 and 1.71 for predicting no change", "least_change_taken_as_resolved": "0.8 eV"}}, "failed": {"a barrier's change between two metals on one substrate": "an error of 0.44 eV, against a bar of 0.40 and 0.38 for predicting no change", "work of separation": "an error in a change of 1.04 J/m², against a bar of 0.45 and 0.54 for predicting no change"}}, "known_limit": "Against measurements of liquid metals on crystals with a gap, this method's works of separation did worse than predicting no change. They are those of ideal, clean faces, and can be many times the measured ones, above all on diamond, SiC and nitrides. Our DFT code often warns that a k-mesh, which is shifted off Γ, lacks the crystal's symmetry. For 107 bulk crystals with that warning, the HSE06 gaps were within 0.1 eV of VASP's. Its effect on the slabs is untested.", "warnings": ["Nothing tests how far the two crystals would react in time, or whether this interface could be grown. Other faces, endings or oxygen contents can give very different values."], "substrate": {"formula": "AlAs", "space_group": "F-43m", "lattice_lengths_A": [5.667, 5.667, 5.667], "face": "(110)", "cells_in_the_ending": 1, "outer_planes_before_relaxing": "AlAs, AlAs at 2.0 Å", "on_the_relaxed_bare_face": "each element's outermost atom lies at a depth of 0.0 Å for As and 0.7 Å for Al", "hse06_gap_eV": 1.98, "r2scan_rvv10_gap_without_spin_orbit_coupling_eV": 1.76, "spin_orbit_coupling_included": true, "bare_ionisation_energy_eV": 5.74, "bare_electron_affinity_eV": 3.76}, "film": {"formula": "Zr5Te4", "space_group": "I4/m", "lattice_lengths_A": [10.804, 10.804, 3.87], "face": "(110)", "cells_in_the_ending": 1, "outer_planes_before_relaxing": "ZrTe, Te at 0.8 Å, Zr at 2.1 Å, Zr at 2.5 Å", "on_the_relaxed_bare_face": "each element's outermost atom lies at a depth of 0.0 Å for Te and 0.4 Å for Zr", "note": "The lattice lengths are the unstrained crystal's, and the bare levels the strained film's.", "bare_work_function_eV": 3.67}, "fit": "3 cells of Zr₅Te₄(110) on 4 of AlAs(110), with [1-13] along [1-1-1], in 90.8 Å² and 126 atoms; the film is strained by +4.9% and −2.4% in the plane and −0.5% along its normal", "values": {"electron_barrier_eV": 0.87, "hole_barrier_eV": 1.11, "work_of_separation_J_per_m2": 0.62, "shortest_distance_across_A": 2.75, "interface_dipole_eV": -0.97}, "standard_errors": {}, "definitions": {"electron_barrier_eV": "The substrate's conduction edge less the Fermi level.", "hole_barrier_eV": "The Fermi level less the substrate's valence edge.", "work_of_separation_J_per_m2": "The energy to part the interface into two relaxed slabs, with the film still strained.", "shortest_distance_across_A": "The shortest distance between an atom of the substrate and one of the film.", "interface_dipole_eV": "How far joining raises the film's levels against the substrate's, from where a common vacuum level puts them."}, "search": ["the learned potential PET-MAD, with D3's dispersion, relaxed 32 placings, and has a work of separation of 0.67 J/m² for this one", "AlAs ends, before relaxing and in one cell of its face, in AlAs, AlAs at 2.0 Å", "Zr₅Te₄ ends, before relaxing and in one cell of its face, in ZrTe, Te at 0.8 Å, Zr at 2.1 Å, Zr at 2.5 Å"], "other_endings": [], "bonding": "shortest distance across 2.75 Å (Zr–As, the film's atom first); contacts within 1.17 times their covalent radii and 0.7 Å of both atoms' shortest: Zr–As 3.3 per nm² at 2.75–2.98 Å, Te–Al 1.1 per nm² at 2.88 Å, Zr–Al 1.1 per nm² at 2.96 Å", "structure": {"cell_A": [[8.015, 5.667, 0.0], [-8.015, 5.667, 0.0], [0.0, 0.0, 44.8]], "symbols": "Al As Al As Al As Al As Al As Al As Al As Al As Al As Al As Al As Al As Al As Al As Al As Al As Al As Al As Al As Al As Al As Al As Al As Al As Al As Al As Al As Al As Al As Al As Al As Al As Al As Al As Al As Al As Te Zr Te Zr Zr Zr Te Zr Te Te Zr Te Zr Zr Zr Te Zr Te Te Zr Te Zr Zr Zr Te Zr Te Te Zr Te Zr Zr Zr Te Zr Te Te Zr Te Zr Zr Zr Te Zr Te Te Zr Te Zr Zr Zr Te Zr Te", "substrate_atoms": 72, "positions_from_the_learned_potential_A": [[-4.01, 5.24, 7.38], [-2.01, 9.75, 6.7], [-2.0, 8.52, 8.82], [-4.01, 7.09, 8.94], [-4.01, 5.65, 10.94], [-2.0, 9.89, 10.9], [-2.0, 8.5, 12.92], [-4.01, 7.08, 12.92], [-4.01, 5.67, 14.93], [-2.0, 9.92, 14.93], [-2.0, 8.5, 16.93], [-4.01, 7.08, 16.93], [-4.0, 5.68, 18.93], [6.0, 4.26, 18.94], [-2.0, 8.53, 20.95], [-4.01, 7.12, 20.95], [-4.12, 5.4, 22.67], [-1.94, 9.77, 23.1], [-0.0, 10.91, 7.38], [2.0, 4.08, 6.7], [2.0, 2.85, 8.82], [-0.0, 1.43, 8.94], [0.0, 11.32, 10.94], [2.0, 4.22, 10.9], [2.0, 2.83, 12.92], [0.0, 1.42, 12.92], [0.0, 0.0, 14.93], [2.0, 4.25, 14.93], [2.0, 2.83, 16.93], [0.0, 1.42, 16.93], [0.01, 11.32, 18.92], [2.0, 4.26, 18.92], [1.95, 2.83, 20.9], [-0.0, 1.36, 20.94], [0.04, 0.06, 23.04], [1.91, 4.02, 23.03], [-0.0, 5.24, 7.38], [2.0, 9.75, 6.7], [2.0, 8.52, 8.82], [-0.0, 7.09, 8.94], [0.0, 5.65, 10.94], [2.0, 9.89, 10.9], [2.0, 8.5, 12.92], [0.0, 7.08, 12.92], [-0.0, 5.67, 14.93], [-6.01, 4.25, 14.93], [2.0, 8.5, 16.93], [0.0, 7.08, 16.93], [-0.01, 5.66, 18.9], [-5.99, 4.25, 18.92], [2.02, 8.58, 20.97], [0.02, 7.16, 20.88], [0.05, 5.36, 22.44], [1.91, 9.78, 23.05], [4.0, 5.24, 7.38], [-2.01, 4.08, 6.7], [-2.0, 2.85, 8.82], [4.01, 7.09, 8.94], [4.01, 5.65, 10.94], [-2.0, 4.22, 10.9], [-2.0, 2.83, 12.92], [4.01, 7.08, 12.92], [4.01, 5.67, 14.93], [-2.0, 4.25, 14.93], [-2.0, 2.83, 16.93], [4.01, 7.08, 16.93], [4.0, 5.68, 18.92], [-2.02, 4.23, 18.96], [-1.99, 2.74, 20.92], [3.98, 7.06, 20.98], [3.95, 5.27, 22.63], [-1.99, 4.17, 22.92], [-0.68, 4.42, 38.1], [5.15, 4.43, 37.71], [2.96, 2.54, 37.3], [0.25, 2.53, 36.07], [5.65, 6.31, 35.5], [3.0, 4.43, 35.07], [0.29, 4.41, 33.83], [-1.89, 2.54, 33.13], [-4.15, 8.22, 33.03], [-0.59, 2.51, 30.49], [-2.85, 8.18, 30.39], [2.98, 4.39, 29.68], [0.22, 4.4, 28.41], [-2.36, 2.45, 28.0], [2.96, 2.46, 27.5], [0.25, 2.47, 26.19], [-1.93, 4.33, 25.64], [3.81, 4.45, 25.68], [-0.68, 8.2, 38.1], [-2.86, 2.54, 37.71], [2.96, 6.32, 37.3], [0.25, 6.31, 36.07], [-2.36, 4.43, 35.5], [3.0, 8.21, 35.07], [0.29, 8.19, 33.83], [-1.89, 6.32, 33.13], [3.87, 6.33, 33.03], [-0.59, 6.29, 30.49], [5.16, 6.29, 30.39], [2.99, 8.22, 29.72], [0.25, 8.15, 28.45], [-2.39, 6.32, 27.98], [2.9, 6.35, 27.54], [0.2, 6.31, 26.16], [-1.9, 8.36, 25.58], [3.94, 8.08, 25.46], [-0.68, 0.65, 38.1], [-2.86, 6.32, 37.71], [-5.05, 4.43, 37.3], [0.25, 10.09, 36.07], [-2.36, 8.2, 35.5], [-5.01, 6.32, 35.07], [0.29, 0.64, 33.83], [6.13, 4.43, 33.13], [-4.15, 4.44, 33.03], [-0.59, 10.07, 30.49], [-2.85, 4.4, 30.39], [-5.01, 6.27, 29.7], [0.29, 0.64, 28.45], [5.7, 4.44, 28.0], [-4.91, 4.4, 27.45], [0.36, 10.07, 26.29], [6.22, 6.13, 25.36], [-4.1, 6.36, 25.37]], "relaxed_positions_A": [[-4.01, 5.24, 7.38], [-2.01, 9.75, 6.7], [-2.0, 8.52, 8.82], [-4.01, 7.09, 8.94], [-4.01, 5.65, 10.94], [-2.0, 9.89, 10.9], [-2.0, 8.5, 12.92], [-4.01, 7.08, 12.92], [-4.01, 5.67, 14.93], [-2.0, 9.92, 14.93], [-2.0, 8.5, 16.93], [-4.01, 7.08, 16.93], [-4.0, 5.68, 18.94], [6.01, 4.26, 18.94], [-2.0, 8.54, 20.97], [-4.01, 7.13, 20.96], [-4.1, 5.42, 22.69], [-1.95, 9.77, 23.12], [-0.0, 10.91, 7.38], [2.0, 4.08, 6.7], [2.0, 2.85, 8.82], [-0.0, 1.43, 8.94], [0.0, 11.32, 10.94], [2.0, 4.22, 10.9], [2.0, 2.83, 12.92], [0.0, 1.42, 12.92], [0.0, 0.0, 14.93], [2.0, 4.25, 14.93], [2.0, 2.83, 16.93], [0.0, 1.42, 16.93], [0.01, 11.33, 18.94], [2.0, 4.25, 18.92], [1.96, 2.85, 20.93], [0.01, 1.36, 20.95], [0.07, 0.04, 23.06], [1.93, 4.06, 23.05], [-0.0, 5.24, 7.38], [2.0, 9.75, 6.7], [2.0, 8.52, 8.82], [-0.0, 7.09, 8.94], [0.0, 5.65, 10.94], [2.0, 9.89, 10.9], [2.0, 8.5, 12.92], [0.0, 7.08, 12.92], [0.0, 5.67, 14.93], [-6.01, 4.25, 14.93], [2.0, 8.5, 16.93], [0.0, 7.08, 16.93], [-0.01, 5.66, 18.91], [-5.99, 4.25, 18.92], [2.03, 8.58, 20.97], [0.02, 7.16, 20.87], [0.05, 5.39, 22.47], [1.95, 9.77, 23.05], [4.0, 5.24, 7.38], [-2.01, 4.08, 6.7], [-2.0, 2.85, 8.82], [4.01, 7.09, 8.94], [4.01, 5.65, 10.94], [-2.0, 4.22, 10.9], [-2.0, 2.83, 12.92], [4.01, 7.08, 12.92], [4.01, 5.67, 14.93], [-2.0, 4.25, 14.93], [-2.0, 2.83, 16.93], [4.01, 7.08, 16.93], [4.0, 5.67, 18.94], [-2.01, 4.23, 18.95], [-1.98, 2.76, 20.93], [4.0, 7.07, 20.98], [3.96, 5.34, 22.71], [-1.98, 4.19, 22.93], [-0.68, 4.4, 38.12], [5.15, 4.41, 37.73], [2.96, 2.52, 37.32], [0.25, 2.51, 36.09], [5.65, 6.3, 35.52], [3.0, 4.41, 35.09], [0.29, 4.39, 33.85], [-1.89, 2.52, 33.15], [-4.15, 8.2, 33.05], [-0.59, 2.49, 30.51], [-2.85, 8.16, 30.41], [2.98, 4.38, 29.73], [0.24, 4.38, 28.42], [-2.36, 2.44, 27.99], [2.91, 2.46, 27.53], [0.23, 2.44, 26.18], [-1.92, 4.35, 25.67], [3.81, 4.43, 25.69], [-0.68, 8.18, 38.12], [-2.86, 2.52, 37.73], [2.96, 6.3, 37.32], [0.25, 6.29, 36.09], [-2.36, 4.41, 35.52], [3.0, 8.19, 35.09], [0.29, 8.17, 33.85], [-1.89, 6.3, 33.15], [3.87, 6.31, 33.05], [-0.59, 6.27, 30.51], [5.16, 6.27, 30.41], [3.0, 8.2, 29.76], [0.3, 8.15, 28.47], [-2.38, 6.31, 27.99], [2.9, 6.34, 27.57], [0.22, 6.31, 26.18], [-1.9, 8.29, 25.56], [3.94, 8.04, 25.44], [-0.68, 0.63, 38.12], [-2.86, 6.3, 37.73], [-5.05, 4.41, 37.32], [0.25, 10.07, 36.09], [-2.36, 8.18, 35.52], [-5.01, 6.3, 35.09], [0.29, 0.62, 33.85], [6.13, 4.41, 33.15], [-4.15, 4.42, 33.05], [-0.59, 10.05, 30.51], [-2.85, 4.38, 30.41], [-5.02, 6.25, 29.71], [0.29, 0.62, 28.45], [5.67, 4.4, 28.0], [-5.0, 4.35, 27.46], [0.33, 10.05, 26.27], [6.23, 6.1, 25.33], [-4.14, 6.34, 25.42]], "largest_force_eV_per_A": 0.056}, "run_times": ["structure search with the learned potential PET-MAD and D3 (126 atoms): 130 s on 16 vCPUs (Intel Xeon).", "r²SCAN+rVV10 potentials and edges of a bulk crystal in our DFT code (2 atoms): 4 s on 16 vCPUs (AMD EPYC).", "HSE06 band edges of a bulk crystal in our DFT code (2 atoms): 6 s on 16 vCPUs (AMD EPYC).", "r²SCAN+rVV10 relaxation of a slab in our DFT code, 3 runs (54 to 126 atoms): 51 to 425 s each on 16 vCPUs (Intel Xeon).", "r²SCAN+rVV10 single point of a slab in our DFT code, 3 runs (54 to 126 atoms): 83 to 420 s each on 16 vCPUs (Intel Xeon)."]}